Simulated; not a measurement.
{"formula": "CaGa8", "space_group": "I4/mmm", "property": "plasma frequency and Fermi velocity", "method": {"name": "r²SCAN", "program": "The DFT code and BoltzTraP2 26.3.1", "known_error": "In our tests on 28 metals, its plasma frequencies missed the measured ones by 13% in the median and were mostly too high, most of all in the magnets Fe and FeSn, at 1.7 and 2.6 times the measured."}, "notes": ["BoltzTraP2 interpolated the bands from 2112 irreducible k-points. The sums over the Fermi surface are at 300 K, without spin–orbit coupling. The plasma frequency is Drude's, unscreened. All electrons are taken to have one mean free path λ, which isn't calculated. Correlations that make electrons heavier are left out."], "values": {"plasma_frequency_eV": 6.44, "rms_fermi_velocity_1e5_m_per_s": 9.7, "resistivity_times_mean_free_path_1e-16_ohm_m2": 12.3, "lowest_plasma_frequency_eV": 5.88, "highest_plasma_frequency_eV": 7.44, "resistivity_times_mean_free_path_along_best_axis_1e-16_ohm_m2": 9.85, "resistivity_times_mean_free_path_along_worst_axis_1e-16_ohm_m2": 14.1}, "structure": {"cell": {"a": 8.92, "c": 4.327}, "sites": [["Ca", "2a", 0, 0, 0], ["Ga", "8h", 0.3167, 0.3167, 0], ["Ga", "8i", 0.3485, 0, 0]], "relaxed_in": "r²SCAN", "starting_structure": "a guess, made by putting other elements into a known structure and scaling its cell"}, "ground_state": {"method": "r²SCAN", "program": "dft", "energy_above_hull_meV_per_atom": 172, "magnetic_order": "none"}, "notes_on_the_results": {"notes": ["The plasma frequency is 5.88 eV in the ab plane and 7.44 along c, with a root mean square of 6.44. On their own k-mesh, these sums have 0.32 states per eV and atom at the Fermi level.", "The resistivity times λ is 14.1 × 10⁻¹⁶ Ω m² in the ab plane and 9.85 along c, with a harmonic mean of 12.3."]}, "run_times": {"this_property": ["r²SCAN single point with band energies (9 atoms, 320 k-points, bands at 78 k-points): 19 s on 4 vCPUs (Intel Xeon).", "r²SCAN single point with band energies, 8 runs (9 atoms, 320 k-points): from 7 s (bands at 120 k-points) to 40 s (bands at 2,112 k-points) on 16 vCPUs (AMD EPYC), summing to 2.1 min.", "BoltzTraP2, band interpolation and Boltzmann transport, 5 runs (9 atoms): from 13 s (7 bands, 78 irreducible k-points) to 40 s (7 bands, 2,112 irreducible k-points) on 4 vCPUs (Intel Xeon), summing to 99 s.", "Together these used 42 vCPU-minutes."]}}